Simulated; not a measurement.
{"series": "Pairs of N on a site of O with a defect between the sites in monoclinic HfO2, at the charge 0", "what_changes": "the partner", "about": "These values are gathered from the members' own records, and the series may have further members that aren't given here. A pair of members is compared in the methods that have both. The methods disagree on it if two put it in opposite orders, each by more than any stated margin, and it's otherwise too close to tell if one is within that margin. Signs are counted likewise. A percentage is null where the mean size is within the margin. Agreement between methods doesn't show that they're right.", "quantities": [{"quantity": "the relaxation volume, in Å³", "methods_and_checks": ["Plane-wave PAW DFT, from supercells' stresses, with each method on its own lattice. Against measurements, and as a share of their mean size, HSE06 missed the volumes of 12 dopants in Si, Ge, GaAs and diamond by 20% on average, the pressure shifts of 16 levels in Si, Ge, GaAs and InP by 19%, and the traceless dipoles of 6 defects in Si and diamond by 26%, with every clear sign right. Most of those levels' shifts are largely the band's own. No other host was checked, and so no oxide or nitride."], "members": [{"member": "an interstitial Cu", "HSE06": 7.4, "DD-r²SCAN": 8.3, "r²SCAN": 8.2}, {"member": "an interstitial H", "HSE06": 1.4, "DD-r²SCAN": 0.8, "r²SCAN": 0.9}, {"member": "an interstitial Li", "HSE06": 4.1, "DD-r²SCAN": 4.9, "r²SCAN": 4.8}], "agreement": {"margin": 0.7, "all methods": {"on_each_member's_sign": {"agree": 3, "disagree": 0}, "on_each_pair's_order": {"agree": 3, "disagree": 0}}, "DD-r²SCAN against HSE06": {"on_each_member's_sign": {"agree": 3, "disagree": 0}, "on_each_pair's_order": {"agree": 3, "disagree": 0}, "mean_difference": 0.367, "mean_absolute_difference_as_percent_of_the_mean_size": 17.8, "mean_absolute_difference_in_changes_between_members_as_percent_of_their_mean_size": 25.0}, "r²SCAN against HSE06": {"on_each_member's_sign": {"agree": 3, "disagree": 0}, "on_each_pair's_order": {"agree": 3, "disagree": 0}, "mean_difference": 0.333, "mean_absolute_difference_as_percent_of_the_mean_size": 15.5, "mean_absolute_difference_in_changes_between_members_as_percent_of_their_mean_size": 21.7}}}]}